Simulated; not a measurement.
{"formula": "La3PdGa5O14", "space_group": "P321", "property": "infrared spectrum", "method": {"name": "r²SCAN, from the harmonic vibrations at Γ and the Born charges", "program": "dft", "known_error": "In our tests of r²SCAN on 200 measured infrared and Raman lines of 41 crystals, half of the frequencies were within 1.6% and nine in ten within 7%, soft ones worst, but no intensity was compared with a measurement."}, "notes": ["By symmetry, the optical modes are 10A1, seen in Raman spectra alone; 12A2, seen in infrared spectra alone; and 22E, seen in both Raman and infrared spectra.", "Only a few kinds of bond are examined in naming a mode's motion, so it may also stretch others.", "The lines are at their harmonic, transverse frequencies, and a negative one is imaginary. Stability away from Γ wasn't calculated. Intensities are areas, averaged over directions and for a mole of the formula as it's written. A relative one has the largest as 100, and is null where symmetry forbids the line. Brackets give the direction of the field that is absorbed. Only the main shares of the kinetic energy are given.", "The remaining notes are on the crystal's structure and ground state.", "In our tests on compounds of Rh, Ir, Pd, Pt or Au with oxygen or a halogen, the gap in r²SCAN was typically 30 to 50% narrower than HSE06's, which may itself be too wide."], "caution": "Some of these results are doubtful; see the notes after them.", "values": {"infrared_active_lines": 34, "strongest_line_cm-1": 652, "its_intensity_km_per_mol": 1614, "total_intensity_km_per_mol": 15633, "highest_polar_longitudinal_frequency_cm-1": 755, "lines": [{"frequency_cm-1": -5, "symmetry": "A2 (∥ c)", "relative_intensity": 15, "raman_active": false, "kinetic_energy": "O 66%, La 26%"}, {"frequency_cm-1": 85, "symmetry": "E (⊥ c)", "relative_intensity": 4, "raman_active": true, "kinetic_energy": "La 46%, Ga 31%, O 22%"}, {"frequency_cm-1": 92, "symmetry": "E (⊥ c)", "relative_intensity": 40, "raman_active": true, "kinetic_energy": "La 57%, O 26%"}, {"frequency_cm-1": 96, "symmetry": "A2 (∥ c)", "relative_intensity": 4, "raman_active": false, "kinetic_energy": "O 44%, Ga 27%, Pd 24%"}, {"frequency_cm-1": 106, "symmetry": "E (⊥ c)", "relative_intensity": 3, "raman_active": true, "kinetic_energy": "Ga 40%, La 34%, O 18%"}, {"frequency_cm-1": 111, "symmetry": "E (⊥ c)", "relative_intensity": 13, "raman_active": true, "kinetic_energy": "La 44%, Ga 33%, O 23%"}, {"frequency_cm-1": 113, "symmetry": "A1", "relative_intensity": null, "raman_active": true, "kinetic_energy": "La 88%"}, {"frequency_cm-1": 141, "symmetry": "E (⊥ c)", "relative_intensity": 16, "raman_active": true, "kinetic_energy": "O 43%, La 26%, Ga 19%"}, {"frequency_cm-1": 145, "symmetry": "A2 (∥ c)", "relative_intensity": 2, "raman_active": false, "kinetic_energy": "La 74%, Ga 20%"}, {"frequency_cm-1": 173, "symmetry": "A1", "relative_intensity": null, "raman_active": true, "kinetic_energy": "Ga 69%, O 30%"}, {"frequency_cm-1": 175, "symmetry": "E (⊥ c)", "relative_intensity": 12, "raman_active": true, "kinetic_energy": "Ga 41%, O 29%, La 28%"}, {"frequency_cm-1": 186, "symmetry": "A2 (∥ c)", "relative_intensity": 8, "raman_active": false, "kinetic_energy": "Ga 68%, O 28%"}, {"frequency_cm-1": 189, "symmetry": "E (⊥ c)", "relative_intensity": 2, "raman_active": true, "kinetic_energy": "O 41%, Ga 28%, Pd 17%"}, {"frequency_cm-1": 201, "symmetry": "A2 (∥ c)", "relative_intensity": 3, "raman_active": false, "kinetic_energy": "Ga 35%, O 34%, La 30%"}, {"frequency_cm-1": 209, "symmetry": "A1", "relative_intensity": null, "raman_active": true, "kinetic_energy": "Ga 62%, O 30%"}, {"frequency_cm-1": 228, "symmetry": "A1", "relative_intensity": null, "raman_active": true, "kinetic_energy": "O 98%"}, {"frequency_cm-1": 230, "symmetry": "E (⊥ c)", "relative_intensity": 66, "raman_active": true, "kinetic_energy": "O 79%, Ga 18%"}, {"frequency_cm-1": 236, "symmetry": "E (⊥ c)", "relative_intensity": 19, "raman_active": true, "kinetic_energy": "Ga 53%, O 45%"}, {"frequency_cm-1": 257, "symmetry": "E (⊥ c)", "relative_intensity": 11, "raman_active": true, "kinetic_energy": "Ga 44%, O 42%"}, {"frequency_cm-1": 257, "symmetry": "A2 (∥ c)", "relative_intensity": 9, "raman_active": false, "kinetic_energy": "O 45%, Ga 32%, La 20%"}, {"frequency_cm-1": 290, "symmetry": "E (⊥ c)", "relative_intensity": 24, "raman_active": true, "kinetic_energy": "O 46%, Ga 40%"}, {"frequency_cm-1": 295, "symmetry": "E (⊥ c)", "relative_intensity": 2, "raman_active": true, "kinetic_energy": "O 89%"}, {"frequency_cm-1": 308, "symmetry": "E (⊥ c)", "relative_intensity": 62, "raman_active": true, "kinetic_energy": "O 81%, Ga 18%"}, {"frequency_cm-1": 322, "symmetry": "A1", "relative_intensity": null, "raman_active": true, "kinetic_energy": "O 77%, Ga 21%"}, {"frequency_cm-1": 345, "symmetry": "A2 (∥ c)", "relative_intensity": 6, "raman_active": false, "kinetic_energy": "Pd 43%, O 35%, Ga 19%"}, {"frequency_cm-1": 358, "symmetry": "E (⊥ c)", "relative_intensity": 56, "raman_active": true, "kinetic_energy": "O 86%"}, {"frequency_cm-1": 455, "symmetry": "A2 (∥ c)", "relative_intensity": 78, "raman_active": false, "kinetic_energy": "O 82%"}, {"frequency_cm-1": 455, "symmetry": "E (⊥ c)", "relative_intensity": 31, "raman_active": true, "kinetic_energy": "O 90%"}, {"frequency_cm-1": 471, "symmetry": "E (⊥ c)", "relative_intensity": 7, "raman_active": true, "kinetic_energy": "O 81%, Ga 18%", "motion": "stretches Ga–O"}, {"frequency_cm-1": 491, "symmetry": "E (⊥ c)", "relative_intensity": 52, "raman_active": true, "kinetic_energy": "O 87%"}, {"frequency_cm-1": 501, "symmetry": "A2 (∥ c)", "relative_intensity": 84, "raman_active": false, "kinetic_energy": "O 74%, Ga 22%"}, {"frequency_cm-1": 505, "symmetry": "A1", "relative_intensity": null, "raman_active": true, "kinetic_energy": "O 81%, Ga 19%", "motion": "stretches Ga–O"}, {"frequency_cm-1": 549, "symmetry": "A1", "relative_intensity": null, "raman_active": true, "kinetic_energy": "O 98%"}, {"frequency_cm-1": 550, "symmetry": "E (⊥ c)", "relative_intensity": 49, "raman_active": true, "kinetic_energy": "O 84%"}, {"frequency_cm-1": 630, "symmetry": "E (⊥ c)", "relative_intensity": 54, "raman_active": true, "kinetic_energy": "O 92%", "motion": "stretches Ga–O"}, {"frequency_cm-1": 645, "symmetry": "A2 (∥ c)", "relative_intensity": 64, "raman_active": false, "kinetic_energy": "O 85%", "motion": "stretches Ga–O"}, {"frequency_cm-1": 652, "symmetry": "E (⊥ c)", "relative_intensity": 100, "raman_active": true, "kinetic_energy": "O 90%", "motion": "stretches Ga–O"}, {"frequency_cm-1": 656, "symmetry": "A2 (∥ c)", "relative_intensity": 63, "raman_active": false, "kinetic_energy": "O 89%", "motion": "stretches Ga–O"}, {"frequency_cm-1": 660, "symmetry": "A1", "relative_intensity": null, "raman_active": true, "kinetic_energy": "O 91%", "motion": "stretches Ga–O"}, {"frequency_cm-1": 692, "symmetry": "A1", "relative_intensity": null, "raman_active": true, "kinetic_energy": "O 97%", "motion": "stretches Ga–O"}, {"frequency_cm-1": 708, "symmetry": "E (⊥ c)", "relative_intensity": 0, "raman_active": true, "kinetic_energy": "O 89%", "motion": "stretches Ga–O"}, {"frequency_cm-1": 726, "symmetry": "E (⊥ c)", "relative_intensity": 9, "raman_active": true, "kinetic_energy": "O 95%", "motion": "stretches Ga–O"}, {"frequency_cm-1": 748, "symmetry": "A2 (∥ c)", "relative_intensity": 2, "raman_active": false, "kinetic_energy": "O 93%", "motion": "stretches Ga–O"}, {"frequency_cm-1": 764, "symmetry": "A1", "relative_intensity": null, "raman_active": true, "kinetic_energy": "O 95%", "motion": "stretches Ga–O"}]}, "structure": {"cell": {"a": 8.23, "c": 5.162}, "sites": [["La", "3e", 0.4221, 0, 0], ["Pd", "1a", 0, 0, 0], ["Ga", "2d", "1/3", "2/3", 0.4696], ["Ga", "3f", 0.7586, 0, 0.5], ["O", "2d", "1/3", "2/3", 0.8193], ["O", "6g", 0.0814, 0.2206, 0.7615], ["O", "6g", 0.1475, 0.6905, 0.305]], "relaxed_in": "r²SCAN", "starting_structure": "a guess, made by putting other elements into another crystal's structure, and relaxing or resizing it with learned potentials"}, "ground_state": {"method": "r²SCAN", "program": "dft", "energy_above_hull_meV_per_atom": 0, "magnetic_order": "none"}, "notes_on_the_results": {"notes": ["The second strongest line, at 501 cm⁻¹, is 84% as strong as the strongest, so a small error could make them change places.", "The Born charges, as means over directions and each element's atoms, are 4.20 for La, 2.68 for Pd, 2.94 for Ga and −2.14 for O. A line's dipole needn't follow from the mean Born charges, since their principal values run from 3.35 to 5.11 for La, from 2.24 to 3.71 for Ga and from −2.72 to −1.14 for O.", "The lowest vibration at Γ, at 5i cm⁻¹, is too near zero to tell whether the crystal would distort."]}, "run_times": {"this_property": ["r²SCAN DFPT Γ-point phonons, permittivity and Born charges with their ground state (23 atoms, 72 k-points, further k-points of its own for the field's response): 82 s on 16 vCPUs (AMD EPYC)."]}}